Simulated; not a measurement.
{"formula": "SnNb3(PO4)6", "space_group": "R3", "property": "phonon spectrum", "method": {"name": "harmonic phonons by finite displacements in r²SCAN", "program": "Our DFT code for the forces and phonopy 4.13 for the interpolation, with our own scripts for the force constants and sums", "known_error": "In our tests of r²SCAN, 11 of 136 crystals with a measured structure had an imaginary mode, and in 7 crystals whose lowest mode was at 20i to 73i cm⁻¹, VASP's lay within 9 cm⁻¹ of it."}, "notes": ["The force constants are from frozen waves at 4 distinct wavevectors, on a superlattice that is at least 17 Å across. The softest waves were calculated again with more k-points.", "The zone's boundary is listed only where a wave doubles the cell.", "The dispersion's lines are in the reciprocal axes of the conventional cell, and run from Γ up to the wave that doubles the primitive cell. A point with * is interpolated, which is least sure for the lowest branches, and can make a real mode imaginary. Without the LO–TO splitting, its longitudinal modes may be too low at ζ = 0, and any interpolated point is less sure. Only the lowest and the highest modes are listed, and … stands for the rest.", "A negative frequency is an imaginary one.", "Wavevectors q are in the reciprocal axes of the conventional cell.", "The values leave out spin–orbit coupling.", "The remaining notes are on the crystal's structure and ground state.", "r²SCAN can choose the wrong magnetic order, or give one to a crystal that really has none."], "caution": "Some of these results are doubtful; see the notes after them.", "structure": {"cell": {"a": 8.706, "c": 22.192}, "sites": [["Sn", "3a", 0, 0, -0.0005], ["Nb", "3a", 0, 0, 0.216], ["Nb", "3a", 0, 0, 0.4991], ["Nb", "3a", 0, 0, 0.7143], ["P", "9b", 0.0049, 0.2839, 0.1056], ["P", "9b", 0.0022, 0.7153, 0.6076], ["O", "9b", 0.0101, 0.8211, 0.5512], ["O", "9b", 0.0092, 0.819, 0.2651], ["O", "9b", 0.0484, 0.2138, 0.7636], ["O", "9b", 0.0589, 0.2152, 0.0513], ["O", "9b", 0.1546, 0.4757, 0.1162], ["O", "9b", 0.158, 0.4789, 0.8291], ["O", "9b", 0.1637, 0.707, 0.3297], ["O", "9b", 0.1773, 0.7184, 0.6123]], "relaxed_in": "r²SCAN", "starting_structure": "a guess, made by putting other elements into another crystal's structure, and relaxing or resizing it with learned potentials"}, "values": {"has_imaginary_modes": true, "most_imaginary_frequency_cm-1": -50, "most_imaginary_at": "q = (1/2, 0, 1/2)", "highest_frequency_cm-1": 1244, "optical_frequencies_at_gamma_cm-1": [-10, -10, 72, 72, 80, 118, 118, 120, 134, 136, 136, 146, 149, 149, 160, 165, 167, 167, 176, 181, 181, 208, 208, 214, 222, 222, 236, 246, 252, 252, 262, 273, 273, 294, 294, 295, 305, 306, 306, 319, 319, 341, 347, 358, 358, 375, 375, 404, 404, 409, 415, 415, 423, 436, 436, 436, 442, 542, 542, 554, 554, 557, 565, 576, 576, 576, 591, 591, 592, 622, 623, 623, 656, 656, 664, 926, 926, 940, 940, 953, 959, 959, 989, 998, 1003, 1003, 1060, 1060, 1067, 1069, 1069, 1079, 1084, 1084, 1104, 1108, 1108, 1120, 1244], "frequencies_at_zone_boundary_cm-1": {"q = (1/2, 0, 1/2)": [-50, -13, 44, 47, 71, 75, 81, 92, 95, 108, 111, 121, 126, 135, 139, 154, 160, 168, 170, 182, 182, 186, 195, 200, 203, 208, 219, 222, 229, 234, 236, 247, 250, 254, 264, 269, 271, 273, 306, 309, 311, 313, 322, 331, 338, 349, 352, 359, 380, 383, 397, 398, 411, 415, 419, 424, 427, 432, 435, 444, 547, 548, 557, 563, 566, 569, 571, 575, 576, 580, 585, 589, 633, 634, 638, 641, 653, 660, 921, 928, 942, 949, 956, 959, 973, 982, 1000, 1003, 1014, 1044, 1049, 1055, 1072, 1077, 1084, 1085, 1094, 1095, 1107, 1110, 1111, 1240], "q = (0, 0, 3/2)": [-32, -32, 61, 75, 80, 80, 89, 89, 109, 109, 113, 123, 123, 132, 146, 150, 150, 160, 164, 164, 179, 190, 199, 199, 214, 214, 214, 220, 234, 234, 249, 249, 258, 259, 259, 265, 283, 283, 295, 299, 314, 314, 330, 334, 334, 341, 341, 372, 381, 381, 392, 392, 418, 422, 423, 423, 428, 428, 432, 441, 554, 554, 558, 561, 561, 564, 574, 574, 579, 579, 580, 587, 640, 640, 643, 645, 645, 649, 925, 925, 948, 948, 952, 956, 956, 988, 1004, 1004, 1015, 1060, 1060, 1070, 1070, 1072, 1084, 1084, 1087, 1099, 1107, 1107, 1119, 1241], "q = (0, 1/2, 1)": [-21, 38, 69, 73, 78, 79, 89, 94, 97, 103, 109, 111, 115, 118, 121, 134, 141, 151, 160, 168, 182, 191, 195, 201, 205, 214, 226, 227, 233, 244, 247, 256, 258, 264, 270, 277, 282, 292, 297, 307, 311, 320, 322, 322, 338, 352, 354, 358, 379, 385, 389, 396, 405, 418, 423, 424, 427, 432, 438, 442, 544, 551, 556, 558, 566, 570, 570, 577, 580, 582, 584, 590, 629, 630, 643, 645, 647, 657, 926, 932, 943, 946, 953, 959, 974, 982, 1004, 1007, 1011, 1037, 1056, 1060, 1075, 1077, 1080, 1082, 1089, 1096, 1108, 1111, 1113, 1240]}, "dispersion_cm-1": {"(ζ, 0, 0)": {"ζ = 0": [-10, -10, 0, 0, 0, 72, 72, 80, 118, 118, 120, 134, 136, 136, 146, 149, 149, 160, 165, 167, 167, 176, 181, 181, "…", 1084, 1084, 1104, 1108, 1108, 1120, 1244], "ζ = 3/4*": [-42, 23, 50, 66, 75, 78, 84, 93, 99, 112, 117, 118, 122, 131, 140, "…", 1099, 1108, 1110, 1115, 1241], "ζ = 3/2": [-21, 38, 69, 73, 78, 79, 89, 94, 97, 103, 109, 111, 115, 118, 121, "…", 1096, 1108, 1111, 1113, 1240]}, "(ζ, ζ, 0)": {"ζ = 0": [-10, -10, 0, 0, 0, 72, 72, 80, 118, 118, 120, 134, 136, 136, 146, 149, 149, 160, 165, 167, 167, 176, 181, 181, "…", 1084, 1084, 1104, 1108, 1108, 1120, 1244], "ζ = 5/24*": [-39, -15, 49, 59, 65, 73, 85, 93, 96, 100, 112, 120, 126, 132, 138, "…", 1099, 1109, 1111, 1112, 1241], "ζ = 1/3*": [-21, -6, 51, 56, 69, 75, 81, 89, 93, 100, 105, 116, 123, 126, 138, "…", 1095, 1107, 1110, 1112, 1240], "ζ = 1/2": [-21, 38, 69, 73, 78, 79, 89, 94, 97, 103, 109, 111, 115, 118, 121, "…", 1096, 1108, 1111, 1113, 1240]}, "(0, 0, ζ)": {"ζ = 0": [-10, -10, 0, 0, 0, 72, 72, 80, 118, 118, 120, 134, 136, 136, 146, 149, 149, 160, 165, 167, 167, 176, 181, 181, "…", 1084, 1084, 1104, 1108, 1108, 1120, 1244], "ζ = 3/4*": [-36, -25, 46, 48, 58, 77, 86, 91, 108, 110, 122, 127, 129, 134, 140, "…", 1103, 1106, 1109, 1119, 1242], "ζ = 1*": [-36, -25, 55, 61, 68, 75, 89, 98, 108, 108, 118, 125, 126, 133, 138, "…", 1102, 1106, 1108, 1119, 1242], "ζ = 3/2": [-32, -32, 61, 75, 80, 80, 89, 89, 109, 109, 113, 123, 123, 132, 146, 150, 150, 160, 164, 164, 179, 190, "…", 1087, 1099, 1107, 1107, 1119, 1241]}}, "density_of_states": {"bin_width_cm-1": 100, "percent_of_modes": [7, 14, 15, 13, 8, 12, 6, 0, 0, 8, 11, 3, 1], "percent_imaginary": 1.3}, "mean_frequency_cm-1": null, "zero_point_energy_meV_per_atom": null, "vibrational_entropy_J_per_K_mol_atoms": null, "isochoric_heat_capacity_J_per_K_mol_atoms": null}, "ground_state": {"method": "r²SCAN", "program": "our DFT code", "energy_above_hull_meV_per_atom": 0, "magnetic_order": "ferromagnetic"}, "notes_on_the_results": {"notes": ["Those differ slightly, which adds to the error of any difference between the runs, and can by itself fail a check.", "With so small a gap the electrons are smeared by 0.15 eV, as a metal's are, which can put some of them across it.", "The band gap in r²SCAN is too small for Born charges, so the LO–TO splitting is left out near Γ, and the top of each band of modes may be too low. So may the highest frequency, and any gap between the bands may be too wide or not be real.", "There are imaginary modes at 4 of the 4 wavevectors that were calculated. The lowest calculated mode is 50i cm⁻¹ at q = (1/2, 0, 1/2). It has 81% of its kinetic energy on O and 12% on Nb. O moves furthest. So the crystal would distort at 0 K, unless zero-point motion prevents it. Heat can make such a structure stable, which harmonic phonons can't show.", "The sums over the modes don't count as values, since they need every mode to be real. With every imaginary mode, which is 1.3% of all, taken as a real one of the same size, the sums over the zone give a mean frequency of 491 cm⁻¹, a zero-point energy of 91.3 meV per atom, and at 298 K an entropy of 17.3 and a heat capacity of 16.2 J/(K·mol of atoms). The lowest gap in the spectrum runs from 444 to 541 cm⁻¹.", "The forces are those of its calculated ferromagnetic order at 0 K.", "The remaining notes are on the crystal's structure and ground state.", "Without a U, the gap in r²SCAN of a compound with moments on an open d shell can be several times too narrow."]}, "run_times": {"this_property": ["Our DFT code, r²SCAN single point, 376 runs (spin-polarised): from 75 s (34 atoms, 128 k-points) to 15 min (34 atoms, 288 k-points) on 16 vCPUs, summing to 35 h.", "Our DFT code, r²SCAN single point, 238 runs (68 atoms, 144 k-points, spin-polarised): 33 min to 2.8 h each on 16 vCPUs, summing to 319 h.", "phonopy, phonon spectrum and thermal properties from given force constants (34 atoms): 6 s on 4 vCPUs (Intel Xeon).", "phonopy, phonon density of states from given force constants (34 atoms): 4 s on 4 vCPUs (Intel Xeon).", "phonopy, phonon dispersion from given force constants (34 atoms): 2 s on 4 vCPUs (Intel Xeon).", "Together these used 5676 vCPU-hours."]}}